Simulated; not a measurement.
{"reaction": "NbH3Cp2 + H → NbH2Cp2 + H2", "what": "Abstraction in the gas: H takes H from Nb.", "abbreviations": {"Cp": "cyclopentadienyl, C5H5"}, "about": "One reaction of two uncharged molecules in the gas. The first is a precursor for atomic layer or chemical vapour deposition, a fragment of one or the product of its earlier exchanges, and the other a co-reactant, etchant, by-product or radical that it may meet. Such reactions run where doses overlap, and are only analogues of those on a surface. The reaction was listed by rule, so the same pair may react faster in another way, and its molecules may never have been made. Each is taken as a monomer, though some, such as BH3 and many of Al's, dimerise. Formulas show which atoms are joined, and no multiple bonds.", "method": {"program": "PySCF 2.15.1, in Gaussian basis sets with density fitting. Elements beyond Kr have scalar-relativistic core potentials, and lighter ones no relativity.", "search": "The learned potential OrbMol-v2 searched each molecule's shapes, conformers and spins. It sought the path from random guesses with the bonds half made, and by drawing the free molecules together, and followed each saddle down on both sides. Isomers of one complex are taken to interconvert freely.", "structures": "The lowest few forms of each molecule and the lowest path's saddles were relaxed in ωB97X-D3(BJ), in def2-TZVP with def2-SVP on C and H. So were that path's intermediates, and the reactants' complex and the deepest one where the potential binds them by over 34 kJ/mol, in one whole spin. That functional also gave the harmonic vibrations (by finite differences), the dipoles, the Mayer bond orders and the Hirshfeld charges, whose free atoms are spherical, spin-restricted Hartree–Fock ones.", "energies": "Single points on those structures in def2-TZVPD, with no counterpoise correction. ωB97M-V is the main method, and each molecule has the spin that is lowest in it. Open shells are unrestricted, and so is a singlet saddle, pair's complex or molecule with a partly filled d shell, where ωB97X-D3(BJ) finds that lower. Those states were tested for stability only in that functional, from which the others start. The d⁰ molecules of Cr, Ru and Os were tested too, unless a doubt says otherwise, but are taken as open shells only where all four functionals prefer that by 8 kJ/mol or more, since exact exchange favours it. Other singlet molecules are restricted and untested. r²SCAN has no exact exchange, and usually puts barriers too low. Spin–orbit coupling is left out, but for the levels of free O, OH and halogen atoms, which are from separate first-order PBE0 runs in our DFT code.", "thermal_terms": "Ideal gases at 1 bar, of rigid rotors with unscaled harmonic vibrations, each in one conformer. The entropy of modes under about 100 cm⁻¹ is damped by Grimme's formula. All the methods share these terms.", "rates": "Transition-state theory from the free reactants over each saddle, with Eckart's tunnelling. That is in series with their meeting, as hard spheres 5 Å across, and with the products' parting, by detailed balance with such a meeting (or for a single product, with its falling apart at kT/h). They're forward rates, in the limit of high pressure, with any complex in a steady state. An error of 10 kJ/mol changes one eightfold at 300 °C. The shared entropies' error can be tenfold too, and isn't in the spread."}, "known_errors": ["Against measurements on small molecules, ωB97M-V missed three of our five marks. Its reaction enthalpies are off by 7 kJ/mol on average (8%) in 27 cases with no transition metal, which passed, and by 20 (24%) in 14 with one, which missed. Its 16 rates of abstraction are off threefold on average, which passed. Its 12 other rates are off twentyfold, and their changes between like cases by 106%, which missed. The worst are its only two of transition metals: Ti(NMe2)4 with NH3 is ten million times too slow, for no known reason, and Fe(CO)4 with H2, which changes spin, 20,000 times too fast. Its 20 activation energies are off by 7 kJ/mol (42%), which missed. In that order CCSD(T), which lacks that Ti case, is off by 6%, 16%, elevenfold, eightfold and 21%. Four more cases have no calculated rate. Nearly all the rates are of silanes and germanes, and none is of Mo, W, Ru, Rh or Ir, nor of an exchange between centres, a silylation, an addition to an oxo or a transfer of O.", "In 47 random cases with a rate, most of them small, a separate search from other random starts gave one over ten times higher in 1 (2%), by 300,000 times, and over ten times lower in 2.", "DFT refines only the potential's lowest saddle for a stage, unless that fails. "], "molecules": {"NbH3Cp2": {"spin": "singlet", "reacting_bonds": ["Nb–H 1.74 Å, order 0.85"], "charges_e": ["Nb +0.41"], "dipole_D": 2.47, "symmetry_number": 2}, "H": {"spin": "doublet", "dipole_D": 0.0, "symmetry_number": 1}, "NbH2Cp2": {"spin": "doublet", "charges_e": ["Nb +0.42"], "dipole_D": 2.42, "symmetry_number": 2}, "H2": {"spin": "singlet", "reacting_bonds": ["H–H 0.76 Å, order 1.00"], "dipole_D": 0.0, "symmetry_number": 2}}, "reaction_enthalpy_at_298_K_kJ_mol": {"ωB97M-V": -182.3, "PW6B95-D3(BJ)": -177.6, "PBE0-D3(BJ)": -168.4, "r²SCAN-D4": -175.6, "range": "13.9 kJ/mol, 8% of their mean size", "signs": "agree"}, "of_which_zero_point_kJ_mol": 0.5, "reaction_entropy_at_298_K_J_mol_K": 25.2, "ωB97M-V_reaction_free_energy_at_1_bar_kJ_mol": {"100 °C": -191.6, "200 °C": -194.0, "300 °C": -196.3, "400 °C": -198.6}, "paths": [{"whole_spin": "doublet", "tries": 88, "path": "The lowest found. A lower one may exist.", "stages": [{"no_barrier": "On the potential the free reactants can fall together into the products' complex with no barrier. ωB97X-D3(BJ) single points at 17 places on that approach, from +8 to -171 kJ/mol over those molecules in their lowest spins, show none over 4 kJ/mol, though one between two of them wouldn't show, and that functional and basis tend to bind more than ωB97M-V does."}]}], "rates": {"no_saddle": "The methods enter only by the reaction's free energy, so their agreement says nothing of the rate's error.", "°C": [100, 200, 300, 400], "log10_rate_constant_cm3_per_molecule_and_s": {"hard spheres": [-8.7, -8.6, -8.6, -8.5]}, "ωB97M-V_log10_chance_per_collision": [0.0, 0.0, 0.0, 0.0], "ωB97M-V_limited_at_300_°C_by": "the reactants' meeting, so this is only a ceiling, and the need to line up can make the real rate far lower"}, "run_times": ["search over shapes, conformers and spins, with the learned potential OrbMol-v2, 3 runs (2 to 24 atoms): 12 to 170 s each on 4 vCPUs (AMD EPYC, Intel Xeon).", "ωB97X-D3(BJ) relaxations and vibrations, and single points in four functionals, in PySCF, 2 runs (23 to 24 atoms): 2,038 to 2,637 s each on 8 vCPUs (AMD EPYC).", "ωB97X-D3(BJ) relaxations and vibrations, and single points in four functionals, in PySCF, 2 runs (1 to 2 atoms): 3 to 8 s each on 4 vCPUs (AMD EPYC).", "search for a reaction's path, with the learned potential OrbMol-v2 (25 atoms): 1,008 s on 16 vCPUs (AMD EPYC).", "ωB97X-D3(BJ) single points along a path, in PySCF (25 atoms): 1,608 s on 8 vCPUs (AMD EPYC).", "ωB97X-D3(BJ) relaxation of a complex, in PySCF (25 atoms): 2,228 s on 8 vCPUs (Intel Xeon)."]}